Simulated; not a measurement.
{"material": "Fm-3m MgSe(100) on P4/nmm LaCuOSe(102)", "family": "junctions of semiconductors and insulators", "design": {"substrate": "LaCuOSe", "film": "MgSe", "fit": 1}, "method": "One abrupt interface between two stoichiometric slabs in vacuum, at 0 K, with the film strained to the substrate. Indices are on the axes of each space group's standard setting. Each crystal was relaxed beforehand in r²SCAN+rVV10 in VASP. The learned potential PET-MAD ranked its faces and endings, and with D3 chose the arrangement, and but for magnetic metals and some other magnets set the film's thinning and inner displacements and each slab's far face, which DFT holds as they are. r²SCAN+rVV10 in our DFT code (PAW, 480 eV, dipole correction) relaxed up to 6 Å on each side of the interface, and the same atoms of each slab alone, for up to three pairs of endings. The values are those of the pair with the highest work of separation less the cost of its two cuts, which is the potential's less what the bare slabs gain in DFT. Band edges are those of the unstrained bulk crystals in HSE06, plus any spin–orbit shift from r²SCAN in VASP, lined up by the atoms' potentials in each slab's middle, and followed to the interface along any field there.", "check_against_measurements": {"summary": "The valence offsets were compared with published measurements on 103 pairs, whatever face was measured, and the conduction offsets on 40, many of them derived from measured gaps. They were 0.91 and 0.93 eV off (root mean square). Half of the valence offsets were within 0.38 eV, but 19 missed by over 1 eV, and the worst by 3.9 eV. Sorted afterwards, those with a face that is said to be made neutral by a partly filled plane, or with a warning of a field, did no better than predicting no change, and those with a gap of over 6 eV were about 1.2 eV off. The work and the dipole are unchecked. About a fifth of the library was added after this comparison: most of its magnets, ordered alloys and semimetals, every crystal of over 24 atoms, and those with Pr, Nd or a noble gas.", "properties": {"valence offset": {"bar": "missed, with a mean error in a change of 0.92 eV, against a bar of 0.35 and 1.76 for predicting no change", "least_change_taken_as_resolved": "0.95 eV"}, "conduction offset": {"bar": "missed, with a mean error in a change of 0.70 eV, against a bar of 0.35 and 1.42 for predicting no change", "least_change_taken_as_resolved": "0.95 eV"}}}, "known_limit": "Our DFT code often warns that a k-mesh, which is shifted off Γ, lacks the crystal's symmetry. For 107 bulk crystals with that warning, the HSE06 gaps were within 0.1 eV of VASP's. Its effect on the slabs is untested.", "warnings": ["Nothing tests how far the two crystals would react in time, or whether this interface could be grown. Other faces, endings or oxygen contents can give very different values."], "substrate": {"formula": "LaCuOSe", "space_group": "P4/nmm", "lattice_lengths_A": [4.043, 4.043, 8.748], "face": "(102)", "cells_in_the_ending": 1, "outer_planes_before_relaxing": "CuO, LaSe at 0.6 Å, LaSe at 0.9 Å, CuO at 1.5 Å", "on_the_relaxed_bare_face": "each element's outermost atom lies at a depth of 0.0 Å for O, 0.4 Å for Se, 0.6 Å for Cu and 0.7 Å for La", "hse06_gap_eV": 2.62, "r2scan_rvv10_gap_without_spin_orbit_coupling_eV": 1.82, "spin_orbit_coupling_included": true, "bare_ionisation_energy_eV": 4.48, "bare_electron_affinity_eV": 1.86}, "film": {"formula": "MgSe", "space_group": "Fm-3m", "lattice_lengths_A": [5.451, 5.451, 5.451], "face": "(100)", "cells_in_the_ending": 1, "outer_planes_before_relaxing": "MgSe, MgSe at 2.7 Å", "on_the_relaxed_bare_face": "each element's outermost atom lies at a depth of 0.0 Å for Se and 0.2 Å for Mg", "note": "The lattice lengths are the unstrained crystal's, and the bare levels the strained film's.", "hse06_gap_eV": 2.54, "r2scan_rvv10_gap_without_spin_orbit_coupling_eV": 2.47, "spin_orbit_coupling_included": true, "bare_ionisation_energy_eV": 5.48, "bare_electron_affinity_eV": 2.95}, "fit": "3 cells of MgSe(100) on 1 of LaCuOSe(102), with [011] along [010], in 48.2 Å² and 98 atoms; the film is strained by +4.9% and +3.0% in the plane and −2.0% along its normal", "values": {"valence_offset_eV": -0.63, "conduction_offset_eV": -0.72, "work_of_separation_J_per_m2": 1.12, "shortest_distance_across_A": 1.99, "interface_dipole_eV": 0.36, "alignment": "staggered (type II), with the lower conduction edge in MgSe and the higher valence edge in LaCuOSe"}, "standard_errors": {}, "definitions": {"valence_offset_eV": "The film's valence edge less the substrate's.", "conduction_offset_eV": "The film's conduction edge less the substrate's.", "work_of_separation_J_per_m2": "The energy to part the interface into two relaxed slabs, with the film still strained.", "shortest_distance_across_A": "The shortest distance between an atom of the substrate and one of the film.", "interface_dipole_eV": "How far joining raises the film's levels against the substrate's, from where a common vacuum level puts them."}, "search": ["the learned potential PET-MAD, with D3's dispersion, relaxed 32 placings, and has a work of separation of 1.19 J/m² for this one", "LaCuOSe ends, before relaxing and in one cell of its face, in CuO, LaSe at 0.6 Å, LaSe at 0.9 Å, CuO at 1.5 Å", "MgSe ends, before relaxing and in one cell of its face, in MgSe, MgSe at 2.7 Å"], "other_endings": [], "bonding": "shortest distance across 1.99 Å (Mg–O, the film's atom first); contacts within 1.17 times their covalent radii and 0.7 Å of both atoms' shortest: Mg–O 2.1 per nm² at 1.99 Å, Se–Cu 2.1 per nm² at 2.58 Å, Mg–Se 2.1 per nm² at 2.72 Å, Mg–Cu 2.1 per nm² at 3.09 Å, Se–La 6.2 per nm² at 3.15–3.42 Å", "structure": {"cell_A": [[4.043, 0.0, 0.0], [0.0, 11.912, 0.0], [0.0, 0.0, 51.2]], "symbols": "Cu O Se La La Se Cu O Cu O Se La La Se Cu O Cu O Se La La Se Cu O Cu O Se La La Se Cu O Cu O Se La La Se Cu O Cu O Se La La Se Cu O Cu O Se La La Se Cu O Mg Se Mg Se Mg Se Mg Se Mg Se Mg Se Mg Se Mg Se Mg Se Mg Se Mg Se Mg Se Mg Se Mg Se Mg Se Mg Se Mg Se Mg Se Mg Se Mg Se Mg Se", "substrate_atoms": 56, "positions_from_the_learned_potential_A": [[0.0, 7.51, 7.38], [0.0, 1.4, 6.86], [4.04, 9.9, 7.22], [4.04, 3.62, 7.54], [2.02, 0.49, 7.61], [2.02, 6.24, 7.62], [2.02, 8.87, 8.31], [2.02, 2.75, 8.31], [0.01, 10.06, 9.69], [4.04, 4.1, 9.79], [0.0, 0.61, 10.25], [4.04, 6.41, 10.41], [2.02, 3.21, 10.66], [2.02, 9.0, 10.77], [2.02, 11.44, 11.22], [2.02, 5.49, 11.24], [0.0, 0.94, 12.72], [0.0, 6.89, 12.72], [0.0, 3.39, 13.21], [0.0, 9.17, 13.37], [2.02, 5.99, 13.56], [2.02, 11.77, 13.72], [2.02, 2.31, 14.21], [2.02, 8.26, 14.21], [0.0, 3.68, 15.69], [0.0, 9.64, 15.69], [0.0, 6.13, 16.18], [0.0, 0.0, 16.34], [2.02, 8.73, 16.53], [2.02, 2.6, 16.69], [2.02, 5.05, 17.17], [2.02, 11.01, 17.17], [0.0, 6.42, 18.66], [0.0, 0.47, 18.66], [0.0, 8.88, 19.14], [0.0, 2.75, 19.3], [2.02, 11.47, 19.5], [2.02, 5.34, 19.66], [2.02, 7.8, 20.14], [2.02, 1.84, 20.14], [0.03, 9.15, 21.64], [4.03, 3.24, 21.61], [0.04, 11.62, 22.06], [4.04, 5.51, 22.25], [2.0, 2.32, 22.46], [2.04, 8.08, 22.65], [2.08, 10.53, 23.01], [2.01, 4.62, 23.09], [0.07, 11.86, 24.54], [0.04, 6.02, 24.59], [3.81, 2.43, 25.06], [0.09, 8.24, 25.32], [2.05, 5.06, 25.39], [2.11, 10.78, 25.51], [1.78, 1.37, 25.89], [2.12, 7.31, 26.2], [2.49, 3.07, 44.14], [0.46, 5.05, 44.34], [0.47, 5.05, 41.65], [2.48, 3.06, 41.56], [2.48, 3.06, 38.92], [0.46, 5.05, 38.92], [0.46, 5.05, 36.25], [2.48, 3.06, 36.25], [2.48, 3.06, 33.58], [0.46, 5.05, 33.58], [0.39, 5.08, 30.86], [2.53, 3.1, 30.93], [2.24, 7.1, 28.18], [0.12, 5.09, 28.06], [2.49, 11.01, 44.14], [0.46, 1.07, 44.34], [0.47, 1.08, 41.65], [2.48, 11.0, 41.56], [2.48, 11.01, 38.92], [0.46, 1.08, 38.92], [0.46, 1.08, 36.25], [2.48, 11.01, 36.25], [2.48, 11.01, 33.58], [0.46, 1.08, 33.58], [0.62, 1.05, 30.94], [2.55, 11.01, 30.91], [2.96, 2.78, 28.4], [0.9, 1.14, 28.25], [2.49, 7.04, 44.14], [0.46, 9.02, 44.34], [0.47, 9.03, 41.65], [2.48, 7.03, 41.56], [2.48, 7.04, 38.92], [0.46, 9.02, 38.92], [0.46, 9.02, 36.25], [2.48, 7.04, 36.25], [2.48, 7.04, 33.58], [0.46, 9.02, 33.58], [0.4, 9.0, 30.96], [2.35, 7.02, 30.88], [2.25, 10.8, 28.24], [0.23, 9.05, 28.31]], "relaxed_positions_A": [[0.0, 7.51, 7.38], [0.0, 1.4, 6.86], [4.04, 9.9, 7.22], [4.04, 3.62, 7.54], [2.02, 0.49, 7.61], [2.02, 6.24, 7.62], [2.02, 8.87, 8.31], [2.02, 2.75, 8.31], [0.01, 10.06, 9.69], [4.04, 4.1, 9.79], [0.0, 0.61, 10.25], [4.04, 6.41, 10.41], [2.02, 3.21, 10.66], [2.02, 9.0, 10.77], [2.02, 11.44, 11.22], [2.02, 5.49, 11.24], [0.0, 0.94, 12.72], [0.0, 6.89, 12.72], [0.0, 3.39, 13.21], [0.0, 9.17, 13.37], [2.02, 5.99, 13.56], [2.02, 11.77, 13.72], [2.02, 2.31, 14.21], [2.02, 8.26, 14.21], [0.0, 3.68, 15.69], [0.0, 9.64, 15.69], [0.0, 6.13, 16.18], [0.0, 0.0, 16.34], [2.02, 8.73, 16.53], [2.02, 2.6, 16.69], [2.02, 5.05, 17.17], [2.02, 11.01, 17.17], [0.0, 6.42, 18.66], [0.0, 0.47, 18.66], [0.0, 8.88, 19.14], [0.0, 2.75, 19.3], [2.02, 11.47, 19.5], [2.02, 5.34, 19.66], [2.02, 7.8, 20.14], [2.02, 1.84, 20.14], [0.03, 9.16, 21.64], [4.03, 3.23, 21.62], [0.03, 11.62, 22.09], [4.05, 5.51, 22.25], [2.01, 2.31, 22.46], [2.05, 8.08, 22.65], [2.06, 10.52, 23.02], [2.02, 4.61, 23.11], [0.09, 11.86, 24.55], [0.04, 6.02, 24.61], [3.84, 2.43, 25.1], [0.09, 8.24, 25.31], [2.05, 5.06, 25.4], [2.13, 10.79, 25.53], [1.82, 1.36, 25.89], [2.12, 7.32, 26.22], [2.48, 3.06, 44.18], [0.45, 5.04, 44.37], [0.46, 5.05, 41.68], [2.47, 3.05, 41.6], [2.47, 3.06, 38.96], [0.45, 5.04, 38.96], [0.45, 5.04, 36.29], [2.47, 3.06, 36.29], [2.47, 3.06, 33.61], [0.45, 5.04, 33.61], [0.39, 5.06, 30.86], [2.53, 3.1, 30.97], [2.25, 7.11, 28.2], [0.11, 5.08, 28.09], [2.48, 11.0, 44.18], [0.45, 1.07, 44.37], [0.46, 1.08, 41.68], [2.47, 10.99, 41.6], [2.47, 11.0, 38.96], [0.45, 1.07, 38.96], [0.45, 1.07, 36.29], [2.47, 11.0, 36.29], [2.47, 11.0, 33.61], [0.45, 1.07, 33.61], [0.6, 1.04, 30.96], [2.54, 11.01, 30.95], [2.93, 2.76, 28.4], [0.87, 1.11, 28.28], [2.48, 7.03, 44.18], [0.45, 9.01, 44.37], [0.46, 9.02, 41.68], [2.47, 7.02, 41.6], [2.47, 7.03, 38.96], [0.45, 9.01, 38.96], [0.45, 9.01, 36.29], [2.47, 7.03, 36.29], [2.47, 7.03, 33.61], [0.45, 9.01, 33.61], [0.39, 8.99, 30.97], [2.34, 7.01, 30.91], [2.26, 10.79, 28.24], [0.23, 9.04, 28.35]], "largest_force_eV_per_A": 0.06}, "run_times": ["structure search with the learned potential PET-MAD and D3 (98 atoms): 149 s on 16 vCPUs (AMD EPYC).", "r²SCAN+rVV10 potentials and edges of a bulk crystal in our DFT code, 2 runs (2 to 8 atoms): 5 s each on 16 vCPUs (AMD EPYC).", "HSE06 band edges of a bulk crystal in our DFT code, 2 runs (2 to 8 atoms): 6 to 14 s each on 16 vCPUs (AMD EPYC, Intel Xeon).", "r²SCAN+rVV10 relaxation of a slab in our DFT code, 3 runs (42 to 98 atoms): 32 to 734 s each on 16 vCPUs (Intel Xeon).", "r²SCAN+rVV10 single point of a slab in our DFT code, 3 runs (42 to 98 atoms): 34 to 120 s each on 16 vCPUs (Intel Xeon)."]}